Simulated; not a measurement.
{"material": "amorphous Si₇₅Sr₁₉Ti₆ oxide", "family": "silicate, aluminate and oxynitride glasses", "design": {"Al": 0, "Mg": 0, "Sr": 19, "La": 0, "Y": 0, "Sc": 0, "Ta": 0, "Ti": 6, "nitrogen": 0}, "nominal_atomic_percent": {"Si": 26.69, "Sr": 6.76, "Ti": 2.13, "O": 64.41}, "method": "One small cell of this glass, which a learned potential quenched from the melt. r²SCAN in the DFT code relaxed the atoms without spin, in a cell whose volume the potential had set, and HSE06 was run on the result. A gap lies between a cell's highest filled and lowest empty levels at Γ, so tail and defect states count. The formation energy is from the elements' crystals and O₂ and N₂ molecules, with no correction. The quench is many orders of magnitude faster than any real melt's, and the glass has no hydrogen or pores, so a deposited film may be denser or lighter. This composition may crystallise or unmix when it is really melted.", "check_against_measurements": "None of these values has been checked against measurements.", "atoms_in_the_cell": {"O": 51, "Si": 21, "Sr": 5, "Ti": 2}, "shows_crystalline_order": false, "formation_energy_ev_per_atom": -3.006, "r2scan_gap_ev": 2.953, "hse06_gap_ev": 4.269, "relaxation": {"converged": true, "steps": 6, "energy_change_ev": -0.114, "largest_force_left_ev_per_angstrom": 0.061}, "structure_from_the_learned_potential": {"cubic_cell_side_angstrom": 10.597, "positions_angstrom": {"O": [[10.088, 7.453, 6.695], [6.884, 5.921, 1.536], [9.138, 2.622, 5.093], [3.572, 0.148, 6.054], [0.355, 1.209, 8.583], [3.707, 6.666, 5.365], [6.879, 1.804, 1.732], [6.692, 3.648, 5.451], [2.115, 5.825, 8.651], [0.627, 8.371, 1.868], [5.239, 2.233, 7.938], [2.956, 8.943, 0.768], [8.484, 5.061, 6.026], [5.148, 8.627, 9.803], [6.065, 3.327, 10.366], [5.102, 10.434, 1.118], [8.638, 8.49, 2.441], [4.434, 5.175, 2.114], [10.271, 3.69, 8.913], [8.366, 3.849, 0.883], [1.466, 8.541, 5.308], [4.47, 4.646, 8.84], [6.871, 0.05, 6.825], [5.63, 8.494, 5.814], [5.878, 6.575, 3.899], [6.924, 4.285, 8.127], [1.215, 5.878, 5.534], [10.215, 7.18, 4.03], [2.937, 4.439, 4.058], [0.932, 2.305, 0.27], [9.347, 0.177, 3.478], [8.038, 1.628, 9.914], [8.27, 4.551, 3.389], [1.855, 9.793, 7.96], [6.75, 10.18, 3.078], [1.701, 0.373, 1.869], [1.753, 5.348, 1.694], [5.075, 7.76, 1.686], [8.105, 9.046, 4.997], [5.964, 6.058, 6.514], [9.116, 7.106, 9.229], [2.882, 2.934, 1.941], [4.83, 1.374, 3.35], [7.654, 8.196, 7.435], [0.79, 0.821, 5.51], [9.499, 6.176, 1.695], [0.519, 2.41, 2.921], [2.294, 3.091, 8.741], [9.785, 9.563, 8.191], [0.684, 9.812, 10.352], [3.12, 4.351, 6.595]], "Si": [[2.717, 5.367, 5.374], [7.077, 9.185, 6.24], [0.433, 7.291, 5.415], [9.961, 7.556, 2.5], [0.797, 2.647, 9.278], [8.263, 5.097, 1.879], [1.563, 2.015, 1.72], [4.587, 8.952, 0.672], [2.923, 4.548, 8.256], [0.548, 10.207, 8.815], [5.278, 6.99, 5.347], [9.228, 8.019, 7.931], [8.181, 9.64, 3.485], [8.25, 3.925, 4.839], [5.608, 3.476, 8.842], [6.974, 4.828, 6.61], [5.499, 6.357, 2.323], [7.395, 2.563, 0.404], [2.922, 4.541, 2.371], [5.817, 0.706, 2.34], [1.509, 9.528, 1.114]], "Sr": [[0.354, 5.678, 10.219], [8.566, 1.722, 7.71], [4.431, 2.333, 5.357], [4.801, 10.474, 8.171], [6.64, 6.748, 9.479]], "Ti": [[1.97, 10.107, 6.118], [10.32, 1.476, 4.227]]}}, "structure_relaxed_by_dft": {"cubic_cell_side_angstrom": 10.597, "positions_angstrom": {"O": [[10.121, 7.44, 6.698], [6.885, 5.936, 1.557], [9.126, 2.628, 5.095], [3.559, 0.1, 6.047], [0.351, 1.185, 8.583], [3.712, 6.649, 5.346], [6.852, 1.841, 1.752], [6.673, 3.649, 5.449], [2.058, 5.798, 8.581], [0.626, 8.368, 1.87], [5.247, 2.239, 7.952], [2.966, 8.925, 0.764], [8.472, 5.056, 6.045], [5.155, 8.661, 9.822], [6.039, 3.362, 10.381], [5.09, 10.451, 1.147], [8.643, 8.503, 2.459], [4.438, 5.177, 2.107], [10.252, 3.651, 8.938], [8.358, 3.877, 0.882], [1.499, 8.536, 5.292], [4.427, 4.644, 8.828], [6.841, 0.038, 6.853], [5.63, 8.49, 5.813], [5.888, 6.58, 3.905], [6.911, 4.289, 8.13], [1.239, 5.869, 5.518], [10.225, 7.18, 4.041], [2.94, 4.426, 4.031], [0.976, 2.284, 0.254], [9.35, 0.202, 3.478], [7.999, 1.645, 9.944], [8.261, 4.564, 3.405], [1.869, 9.805, 7.951], [6.758, 10.204, 3.083], [1.732, 0.349, 1.876], [1.775, 5.302, 1.64], [5.084, 7.77, 1.699], [8.104, 9.082, 5.003], [5.954, 6.054, 6.514], [9.104, 7.09, 9.212], [2.919, 2.908, 1.919], [4.831, 1.365, 3.393], [7.672, 8.186, 7.409], [0.819, 0.858, 5.467], [9.493, 6.191, 1.71], [0.557, 2.396, 2.897], [2.276, 3.074, 8.706], [9.796, 9.536, 8.19], [0.702, 9.789, 10.343], [3.144, 4.334, 6.566]], "Si": [[2.733, 5.342, 5.35], [7.067, 9.196, 6.243], [0.476, 7.29, 5.414], [9.962, 7.568, 2.514], [0.793, 2.627, 9.268], [8.262, 5.116, 1.89], [1.604, 1.988, 1.7], [4.596, 8.967, 0.697], [2.887, 4.535, 8.221], [0.552, 10.19, 8.808], [5.277, 6.989, 5.345], [9.233, 8.001, 7.921], [8.184, 9.667, 3.49], [8.233, 3.933, 4.854], [5.573, 3.495, 8.849], [6.957, 4.821, 6.612], [5.493, 6.357, 2.337], [7.365, 2.594, 0.416], [2.928, 4.516, 2.343], [5.807, 0.731, 2.359], [1.518, 9.518, 1.114]], "Sr": [[0.373, 5.669, 10.199], [8.569, 1.755, 7.773], [4.412, 2.299, 5.389], [4.767, 10.498, 8.217], [6.64, 6.794, 9.494]], "Ti": [[1.952, 10.118, 6.108], [10.327, 1.506, 4.203]]}}, "run_times": ["a learned potential's quench at 7 K/ps in LAMMPS, 4 melts to a run, 4 runs (399 to 402 atoms): 3,385 to 3,914 s each on 4 vCPUs (AMD EPYC).", "a learned potential's quench of 6 small cells in LAMMPS (79 atoms): 264 s on 4 vCPUs (AMD EPYC).", "r²SCAN relaxation, 6 runs (79 to 81 atoms): 48 to 119 s each on 16 vCPUs (Intel Xeon).", "r²SCAN single point, 6 runs (79 to 81 atoms): 8 to 14 s each on 16 vCPUs (Intel Xeon).", "HSE06 single point, 6 runs (79 to 81 atoms): 15 to 27 s each on 16 vCPUs (Intel Xeon)."]}